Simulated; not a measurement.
{"formula": "Pt2ZrGe", "space_group": "Cmcm", "property": "plasma frequency and Fermi velocity", "method": {"name": "r²SCAN", "program": "The DFT code and BoltzTraP2 26.3.1", "known_error": "In our tests on 28 metals, its plasma frequencies missed the measured ones by 13% in the median and were mostly too high, most of all in the magnets Fe and FeSn, at 1.7 and 2.6 times the measured."}, "notes": ["BoltzTraP2 interpolated the bands from 283 irreducible k-points. The sums over the Fermi surface are at 300 K, without spin–orbit coupling. The plasma frequency is Drude's, unscreened. All electrons are taken to have one mean free path λ, which isn't calculated. Correlations that make electrons heavier are left out."], "structure": {"cell": {"a": 3.872, "b": 9.944, "c": 6.99}, "sites": [["Pt", "8f", 0, 0.1322, 0.0498], ["Zr", "4c", 0, 0.4465, 0.25], ["Ge", "4c", 0, 0.7301, 0.25]], "relaxed_in": "r²SCAN", "starting_structure": "a guess, made by putting other elements into a known structure and scaling its cell"}, "values": {"plasma_frequency_eV": 3.89, "rms_fermi_velocity_1e5_m_per_s": 4.79, "resistivity_times_mean_free_path_1e-16_ohm_m2": 16.1, "lowest_plasma_frequency_eV": 2.59, "highest_plasma_frequency_eV": 4.43, "resistivity_times_mean_free_path_along_best_axis_1e-16_ohm_m2": 12.4, "resistivity_times_mean_free_path_along_worst_axis_1e-16_ohm_m2": 33.0}, "ground_state": {"method": "r²SCAN", "program": "dft", "energy_above_hull_meV_per_atom": 63, "magnetic_order": "none"}, "notes_on_the_results": {"notes": ["The plasma frequency is 4.43 eV along c, 4.35 along a and 2.59 along b, with a root mean square of 3.89. On their own k-mesh, these sums have 0.42 states per eV and atom at the Fermi level.", "The resistivity times λ is 12.4 × 10⁻¹⁶ Ω m² along c, 13.3 along a and 33.0 along b, with a harmonic mean of 16.1."]}, "run_times": {"this_property": ["r²SCAN single point with band energies (8 atoms, 320 k-points, bands at 102 k-points): 18 s on 4 vCPUs (AMD EPYC).", "r²SCAN single point with band energies, 2 runs (8 atoms, 320 k-points): 13 s (bands at 283 k-points) and 17 s (bands at 320 k-points) on 16 vCPUs (AMD EPYC).", "BoltzTraP2, band interpolation and Boltzmann transport, 2 runs (8 atoms, 4 bands): 4 s (102 irreducible k-points) and 4 s (283 irreducible k-points) on 4 vCPUs (AMD EPYC).", "Together these used 9.7 vCPU-minutes."]}}